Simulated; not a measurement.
{"series": "Covers on the 1.06 nm (110) film of IrAl (CsCl type)", "what_changes": "the element on its upper face, at 7.9 atoms per nm²", "about": "These values are gathered from the members' own records, and the series may have further members that aren't given here. A pair of members is compared in the methods that have both. The methods disagree on it if two put it in opposite orders, each by more than any stated margin, and it's otherwise too close to tell if one is within that margin. Signs are counted likewise. A percentage is null where the mean size is within the margin. Agreement between methods doesn't show that they're right.", "quantities": [{"quantity": "the change in the ballistic conductance along [001], in % of the bare film's", "methods_and_checks": ["Plane-wave DFT in VASP, for perfect, free-standing cuts through the crystal, relaxed in r²SCAN, and scaled to each other method's lattice. The cover has one atom in each repeat of the bare film, or 7.9 per nm². It's perfectly ordered, so it changes the bands but scatters nothing. Its atoms lie 3.0 Å apart, in rows that are 4.2 Å apart and run at 0° to [001] and 90° to [1-10]. PBEsol+SOC has spin–orbit coupling. Sizes are nominal. The ballistic conductance counts the open channels at 300 K, and isn't a resistivity. It hasn't been checked against measurements."], "members": [{"member": "Cl", "note": "Cl atoms this close in their rows probably repel one another, so they bind more weakly than in a sparser cover, and their overlap may be much of the change in conductance.", "r²SCAN": -16.0, "PBEsol": -16.0, "RPBE": -15.0, "PBEsol+SOC": -12.0}, {"member": "F", "r²SCAN": -15.0, "PBEsol": -14.0, "RPBE": -14.0, "PBEsol+SOC": -10.0}, {"member": "H", "r²SCAN": -21.0, "PBEsol": -21.0, "RPBE": -21.0, "PBEsol+SOC": -18.0}, {"member": "N", "note": "In r²SCAN the cover is unstable to its molecules at this coverage.", "r²SCAN": -19.0, "PBEsol": -15.0, "RPBE": -20.0, "PBEsol+SOC": -10.0}, {"member": "O", "r²SCAN": -7.0, "PBEsol": -7.0, "RPBE": -6.0, "PBEsol+SOC": -2.0}], "agreement": {"margin": 3.0, "all methods": {"on_each_member's_sign": {"agree": 4, "disagree": 0, "too_close_to_tell": 1}, "on_each_pair's_order": {"agree": 6, "disagree": 0, "too_close_to_tell": 4}}, "PBEsol against r²SCAN": {"on_each_member's_sign": {"agree": 5, "disagree": 0}, "on_each_pair's_order": {"agree": 6, "disagree": 0, "too_close_to_tell": 4}, "mean_difference": 1.0, "mean_absolute_difference_as_percent_of_the_mean_size": 6.4, "mean_absolute_difference_in_changes_between_members_as_percent_of_their_mean_size": 28.1}, "RPBE against r²SCAN": {"on_each_member's_sign": {"agree": 5, "disagree": 0}, "on_each_pair's_order": {"agree": 7, "disagree": 0, "too_close_to_tell": 3}, "mean_difference": 0.4, "mean_absolute_difference_as_percent_of_the_mean_size": 5.1, "mean_absolute_difference_in_changes_between_members_as_percent_of_their_mean_size": 15.6}, "PBEsol+SOC against r²SCAN": {"on_each_member's_sign": {"agree": 4, "disagree": 0, "too_close_to_tell": 1}, "on_each_pair's_order": {"agree": 6, "disagree": 0, "too_close_to_tell": 4}, "mean_difference": 5.2, "mean_absolute_difference_as_percent_of_the_mean_size": 33.3, "mean_absolute_difference_in_changes_between_members_as_percent_of_their_mean_size": 40.6}}}, {"quantity": "the change in the ballistic conductance along [1-10], in % of the bare film's", "methods_and_checks": ["Plane-wave DFT in VASP, for perfect, free-standing cuts through the crystal, relaxed in r²SCAN, and scaled to each other method's lattice. The cover has one atom in each repeat of the bare film, or 7.9 per nm². It's perfectly ordered, so it changes the bands but scatters nothing. Its atoms lie 3.0 Å apart, in rows that are 4.2 Å apart and run at 0° to [001] and 90° to [1-10]. PBEsol+SOC has spin–orbit coupling. Sizes are nominal. The ballistic conductance counts the open channels at 300 K, and isn't a resistivity. It hasn't been checked against measurements."], "members": [{"member": "Cl", "note": "Cl atoms this close in their rows probably repel one another, so they bind more weakly than in a sparser cover, and their overlap may be much of the change in conductance.", "r²SCAN": -34.0, "PBEsol": -36.0, "RPBE": -35.0, "PBEsol+SOC": -9.0}, {"member": "F", "r²SCAN": -32.0, "PBEsol": -33.0, "RPBE": -33.0, "PBEsol+SOC": -6.0}, {"member": "H", "r²SCAN": -21.0, "PBEsol": -22.0, "RPBE": -23.0, "PBEsol+SOC": 10.0}, {"member": "N", "note": "In r²SCAN the cover is unstable to its molecules at this coverage.", "r²SCAN": -22.0, "PBEsol": -22.0, "RPBE": -23.0, "PBEsol+SOC": 16.0}, {"member": "O", "r²SCAN": -45.0, "PBEsol": -46.0, "RPBE": -45.0, "PBEsol+SOC": -26.0}], "agreement": {"margin": 3.0, "all methods": {"on_each_member's_sign": {"agree": 3, "disagree": 2}, "on_each_pair's_order": {"agree": 8, "disagree": 0, "too_close_to_tell": 2}}, "PBEsol against r²SCAN": {"on_each_member's_sign": {"agree": 5, "disagree": 0}, "on_each_pair's_order": {"agree": 8, "disagree": 0, "too_close_to_tell": 2}, "mean_difference": -1.0, "mean_absolute_difference_as_percent_of_the_mean_size": 3.2, "mean_absolute_difference_in_changes_between_members_as_percent_of_their_mean_size": 6.7}, "RPBE against r²SCAN": {"on_each_member's_sign": {"agree": 5, "disagree": 0}, "on_each_pair's_order": {"agree": 8, "disagree": 0, "too_close_to_tell": 2}, "mean_difference": -1.0, "mean_absolute_difference_as_percent_of_the_mean_size": 3.2, "mean_absolute_difference_in_changes_between_members_as_percent_of_their_mean_size": 6.7}, "PBEsol+SOC against r²SCAN": {"on_each_member's_sign": {"agree": 3, "disagree": 2}, "on_each_pair's_order": {"agree": 8, "disagree": 0, "too_close_to_tell": 2}, "mean_difference": 27.8, "mean_absolute_difference_as_percent_of_the_mean_size": 90.3, "mean_absolute_difference_in_changes_between_members_as_percent_of_their_mean_size": 73.3}}}]}